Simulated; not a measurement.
{"material": "Pnma Ni₂Si(100) on F-43m AlAs(100)", "family": "metals on semiconductors and insulators", "design": {"substrate": "AlAs", "film": "Ni2Si", "fit": 1}, "method": "One abrupt interface between two stoichiometric slabs in vacuum, at 0 K, with the film strained to the substrate. Indices are on the axes of each space group's standard setting. Each crystal was relaxed beforehand in r²SCAN+rVV10 in VASP. The learned potential PET-MAD ranked its faces and endings, and with D3 chose the arrangement, and but for magnetic metals and some other magnets set the film's thinning and inner displacements and each slab's far face, which DFT holds as they are. r²SCAN+rVV10 in our DFT code (PAW, 480 eV, dipole correction) relaxed up to 6 Å on each side of the interface, and the same atoms of each slab alone, for up to three pairs of endings. The values are those of the pair with the highest work of separation less the cost of its two cuts, which is the potential's less what the bare slabs gain in DFT. Band edges are those of the unstrained bulk crystals in HSE06, plus any spin–orbit shift from r²SCAN in VASP, lined up by the atoms' potentials in each slab's middle, and followed to the interface along any field there.", "check_against_measurements": {"summary": "The barriers were compared with published measurements on 249 pairs, whatever face was measured and with a pair's two barriers related by its measured gap, and were 0.45 eV off for electrons and 0.53 for holes (root mean square), with the largest misses on wide gaps. Their differences between two substrates under one metal beat predicting none, though for electrons only narrowly without the gaps of over 5 eV, but those between two metals on one substrate didn't: they were 0.44 eV off against 0.38, though 70% of those measured at 0.2 eV or more had the right sign. The works were compared with those of 62 pairs, mostly from liquid drops on ceramics or glass and then raised by 28% (the median by which the solid metals' calculated surface energies exceed their liquids' measured surface tensions), and were 0.76 J/m² too high on average, most of all on nitrides, SiC and diamond, and their differences were worse than predicting none (1.04 against 0.54 J/m²). The dipole is unchecked. Where two metals' barriers were calculated to differ by 0.65 eV or more, the measured difference was typically a third of that, so a ranking of metals is the calculation's, and may not hold in real contacts. The 25 electron barriers that were calculated at 0.6 eV or less, with 1.5 eV or more for holes, were 0.5 eV too low on average. About a fifth of the library was added after this comparison: most of its magnets, ordered alloys and semimetals, every crystal of over 24 atoms, and those with Pr, Nd or a noble gas. Eleven electron barriers with those metals, seven of them Cr's, were then 0.77 eV off, or 0.43 without Cr on BN, which was 2.2 eV too low. Three more were stopped unfinished.", "properties": {"electron barrier": {"bar": "missed, with an error in a change of substrate of 0.63 eV, against a bar of 0.40 and 1.31 for predicting no change", "least_change_taken_as_resolved": "0.65 eV"}, "hole barrier": {"bar": "missed, with an error in a change of substrate of 0.80 eV, against a bar of 0.40 and 1.71 for predicting no change", "least_change_taken_as_resolved": "0.8 eV"}}, "failed": {"a barrier's change between two metals on one substrate": "an error of 0.44 eV, against a bar of 0.40 and 0.38 for predicting no change", "work of separation": "an error in a change of 1.04 J/m², against a bar of 0.45 and 0.54 for predicting no change"}}, "known_limit": "Against measurements of liquid metals on crystals with a gap, this method's works of separation did worse than predicting no change. They are those of ideal, clean faces, and can be many times the measured ones, above all on diamond, SiC and nitrides. Our DFT code often warns that a k-mesh, which is shifted off Γ, lacks the crystal's symmetry. For 107 bulk crystals with that warning, the HSE06 gaps were within 0.1 eV of VASP's. Its effect on the slabs is untested.", "warnings": ["Nothing tests how far the two crystals would react in time, or whether this interface could be grown. Other faces, endings or oxygen contents can give very different values."], "caution": "Some of these results are doubtful; see the notes after them.", "substrate": {"formula": "AlAs", "space_group": "F-43m", "lattice_lengths_A": [5.667, 5.667, 5.667], "face": "(100)", "cells_in_the_ending": 2, "outer_planes_before_relaxing": "As, Al₂ at 1.4 Å, As₂ at 2.8 Å", "on_the_relaxed_bare_face": "each element's outermost atom lies at a depth of 0.0 Å for As and 1.4 Å for Al", "hse06_gap_eV": 1.98, "r2scan_rvv10_gap_without_spin_orbit_coupling_eV": 1.76, "spin_orbit_coupling_included": true, "bare_ionisation_energy_eV": 6.18, "bare_electron_affinity_eV": 4.2}, "film": {"formula": "Ni2Si", "space_group": "Pnma", "lattice_lengths_A": [4.913, 3.698, 6.996], "face": "(100)", "cells_in_the_ending": 1, "outer_planes_before_relaxing": "Ni, Ni at 0.4 Å, NiSi at 1.1 Å, NiSi at 1.7 Å", "on_the_relaxed_bare_face": "each element's outermost atom lies at a depth of 0.0 Å for Ni and 0.8 Å for Si", "note": "The lattice lengths are the unstrained crystal's, and the bare levels the strained film's.", "bare_work_function_eV": 4.55}, "fit": "5 cells of Ni₂Si(100) on 8 of AlAs(100), with [011] along [01-1], in 128.5 Å² and 262 atoms; the film is strained by +2.5% and −3.1% in the plane and +1.1% along its normal", "values": {"electron_barrier_eV": 1.07, "hole_barrier_eV": 0.91, "work_of_separation_J_per_m2": 2.56, "shortest_distance_across_A": 2.25, "interface_dipole_eV": -0.72}, "standard_errors": {"work_of_separation_J_per_m2": 0.15, "electron_barrier_eV": 0.02, "hole_barrier_eV": 0.02, "interface_dipole_eV": 0.2, "shortest_distance_across_A": 0.01}, "definitions": {"electron_barrier_eV": "The substrate's conduction edge less the Fermi level.", "hole_barrier_eV": "The Fermi level less the substrate's valence edge.", "work_of_separation_J_per_m2": "The energy to part the interface into two relaxed slabs, with the film still strained.", "shortest_distance_across_A": "The shortest distance between an atom of the substrate and one of the film.", "interface_dipole_eV": "How far joining raises the film's levels against the substrate's, from where a common vacuum level puts them.", "standard_errors": "Rough allowances for tied endings, a field in a slab, charge in r²SCAN's bands or a semimetal's gap on the k-mesh. They aren't statistical, and leave out the method's own error."}, "search": ["the learned potential PET-MAD, with D3's dispersion, relaxed 48 placings of 6 pairs of endings, and has a work of separation of 2.61 J/m² for this one", "AlAs(100) is made neutral by a partly filled outer plane, and ends, before relaxing and in 2 cells of its face, in As, Al₂ at 1.4 Å, As₂ at 2.8 Å", "Ni₂Si ends, before relaxing and in one cell of its face, in Ni, Ni at 0.4 Å, NiSi at 1.1 Å, NiSi at 1.7 Å"], "other_endings": ["in the same DFT with AlAs ending in Al, As₂ at 1.4 Å, Al₂ at 2.8 Å, which ranks 0.06 J/m² behind: electron barrier 1.11 eV, hole barrier 0.87 eV, dipole −0.32 eV and work of separation 2.25 J/m², with a bare ionisation energy of 5.74 eV for AlAs and Ni–As nearest across (its joined cell's furthest atom, of Al, moved 1.43 Å; less sure, for a rearranged joined cell and a rearranged bare slab)", "in the same DFT with Ni₂Si ending in Ni, NiSi at 0.7 Å, NiSi at 1.3 Å, Ni at 2.0 Å, which ranks 0.33 J/m² behind: electron barrier 1.17 eV, hole barrier 0.81 eV, dipole −0.51 eV and work of separation 2.11 J/m², with a bare work function of 4.86 eV for Ni₂Si and Ni–As nearest across (its joined cell's furthest atom, of As, moved 1.26 Å; less sure, for a field in a slab, states deep in a bare slab's gap, a rearranged joined cell and a rearranged bare slab)", "another pair of endings ties with the first, in this ranking or in the potential's alone, so its values could have come first"], "bonding": "shortest distance across 2.25 Å (Ni–As, the film's atom first); contacts within 1.17 times their covalent radii and 0.7 Å of both atoms' shortest: Ni–As 14.0 per nm² at 2.25–2.71 Å, Ni–Al 12.5 per nm² at 2.30–2.84 Å, Si–As 2.3 per nm² at 2.48–2.52 Å, Si–Al 1.6 per nm² at 2.68–2.70 Å", "structure": {"cell_A": [[0.0, 8.015, 0.0], [-16.029, 0.0, 0.0], [0.0, 0.0, 44.8]], "symbols": "As Al Al As As Al Al As As Al Al As As Al Al As As Al Al As As Al Al As As Al Al As As Al Al As As Al Al As As Al Al As As Al Al As As Al Al As As Al Al As As Al Al As As Al Al As As Al Al As As Al Al As As Al Al As As Al Al As As Al Al As As Al Al As As Al Al As As Al Al As As Al Al As As Al Al As As Al Al As As Al Al As As Al Al As Ni Si Si Ni Ni Ni Ni Si Si Ni Ni Ni Ni Si Si Ni Ni Ni Ni Si Si Ni Ni Ni Ni Si Si Ni Ni Ni Ni Si Si Ni Ni Ni Ni Si Si Ni Ni Ni Ni Si Si Ni Ni Ni Ni Si Si Ni Ni Ni Ni Si Si Ni Ni Ni Ni Si Si Ni Ni Ni Ni Si Si Ni Ni Ni Ni Si Si Ni Ni Ni Ni Si Si Ni Ni Ni Ni Si Si Ni Ni Ni Ni Si Si Ni Ni Ni Ni Si Si Ni Ni Ni Ni Si Si Ni Ni Ni Ni Si Si Ni Ni Ni Ni Si Si Ni Ni Ni Ni Si Si Ni Ni Ni Ni Si Si Ni Ni Ni Ni Si Si Ni Ni Ni Ni Si Si Ni Ni Ni Ni Si Si Ni Ni Ni", "substrate_atoms": 112, "positions_from_the_learned_potential_A": [[-10.02, 3.98, 6.54], [-11.5, 4.01, 8.33], [-8.54, 4.01, 8.33], [-8.01, 6.01, 9.65], [-8.01, 2.0, 9.65], [-10.02, 6.03, 11.08], [-10.02, 1.98, 11.07], [-10.02, 4.01, 12.49], [-6.01, 4.01, 12.49], [-8.01, 0.0, 13.9], [-8.01, 4.01, 13.9], [-8.01, 6.01, 15.32], [-8.01, 2.0, 15.32], [-10.02, 6.01, 16.74], [-10.02, 2.0, 16.74], [-10.02, 4.01, 18.15], [-6.01, 4.01, 18.15], [-8.01, 0.0, 19.57], [-8.01, 4.01, 19.57], [-8.01, 6.0, 21.09], [-7.94, 1.99, 20.99], [-6.04, 1.97, 22.58], [-5.96, 5.95, 22.5], [-10.05, 3.79, 23.8], [-6.0, 4.01, 24.09], [-8.13, 7.6, 25.15], [-8.26, 4.36, 25.38], [-7.45, 1.73, 26.29], [-14.02, 7.99, 6.54], [-15.51, 8.01, 8.33], [-12.55, 0.0, 8.33], [-12.02, 2.0, 9.65], [-12.02, 6.01, 9.65], [-14.03, 2.03, 11.08], [-14.02, 5.99, 11.07], [-14.03, 0.0, 12.49], [-10.02, 0.0, 12.49], [-12.02, 4.01, 13.9], [-12.02, 0.0, 13.9], [-12.02, 2.0, 15.32], [-12.02, 6.01, 15.32], [-14.03, 2.0, 16.74], [-14.03, 6.01, 16.74], [-14.03, 0.0, 18.15], [-10.02, 0.0, 18.15], [-12.02, 4.01, 19.57], [-12.02, 0.0, 19.57], [-12.02, 2.01, 20.95], [-11.95, 6.01, 20.94], [-10.06, 5.95, 22.51], [-9.98, 1.93, 22.29], [-13.93, 0.05, 23.67], [-10.13, 0.07, 23.83], [-12.09, 3.58, 25.31], [-12.17, 0.47, 25.42], [-11.16, 5.89, 25.79], [-2.0, 3.98, 6.54], [-3.48, 4.01, 8.33], [-0.53, 4.01, 8.33], [-0.0, 6.01, 9.65], [-16.03, 2.0, 9.65], [-2.0, 6.03, 11.08], [-2.0, 1.98, 11.07], [-2.0, 4.01, 12.49], [-14.03, 4.01, 12.49], [-0.0, 0.0, 13.9], [0.0, 4.01, 13.9], [-0.0, 6.01, 15.32], [0.0, 2.0, 15.32], [-2.0, 6.01, 16.74], [-2.0, 2.0, 16.74], [-2.0, 4.01, 18.15], [-14.03, 4.01, 18.15], [-0.0, 0.0, 19.57], [0.0, 4.01, 19.57], [-16.02, 6.02, 20.98], [-0.01, 2.01, 20.96], [-14.03, 2.1, 22.35], [-13.95, 6.08, 22.29], [-2.07, 4.0, 23.69], [-13.95, 4.15, 23.74], [-0.02, 0.14, 24.77], [-0.02, 4.16, 24.95], [-15.1, 2.2, 26.22], [-6.01, 7.99, 6.54], [-7.49, 8.01, 8.33], [-4.53, 0.0, 8.33], [-4.01, 2.0, 9.65], [-4.0, 6.01, 9.65], [-6.01, 2.03, 11.08], [-6.01, 5.99, 11.07], [-6.01, 0.0, 12.49], [-2.0, 0.0, 12.49], [-4.01, 4.01, 13.9], [-4.01, 0.0, 13.9], [-4.01, 2.0, 15.32], [-4.01, 6.01, 15.32], [-6.01, 2.0, 16.74], [-6.01, 6.01, 16.74], [-6.01, 0.0, 18.15], [-2.0, 0.0, 18.15], [-4.01, 4.01, 19.57], [-4.01, 0.0, 19.57], [-4.12, 2.01, 20.99], [-4.04, 6.0, 20.97], [-2.04, 6.03, 22.34], [-2.07, 2.02, 22.27], [-5.94, 7.91, 23.95], [-2.15, 0.05, 23.68], [-3.82, 3.76, 25.43], [-3.95, 0.38, 25.45], [-0.92, 6.16, 26.32], [-5.41, 5.47, 38.26], [-4.38, 7.53, 38.23], [-4.36, 3.57, 37.83], [-5.4, 1.49, 37.68], [-6.48, 7.35, 37.12], [-3.12, 2.04, 36.68], [-4.22, 7.86, 35.94], [-5.26, 5.76, 35.94], [-5.26, 1.77, 35.42], [-4.22, 3.85, 35.29], [-6.32, 7.66, 34.63], [-3.35, 1.59, 34.18], [-5.43, 5.43, 33.63], [-4.39, 7.51, 33.41], [-4.39, 3.5, 33.02], [-5.43, 1.43, 32.8], [-6.53, 7.18, 32.2], [-3.1, 2.1, 31.73], [-4.22, 7.88, 31.23], [-5.25, 5.77, 30.93], [-5.28, 1.78, 30.54], [-4.23, 3.84, 30.32], [-6.1, 7.69, 29.71], [-3.48, 1.46, 29.27], [-5.41, 5.47, 28.58], [-4.48, 7.44, 27.92], [-4.39, 3.54, 28.0], [-5.53, 1.44, 27.72], [-6.83, 7.29, 27.33], [-3.19, 2.01, 26.93], [-8.62, 7.08, 38.26], [-7.59, 1.11, 38.23], [-7.57, 5.17, 37.83], [-8.61, 3.09, 37.68], [-9.68, 0.94, 37.12], [-6.33, 3.64, 36.68], [-7.42, 1.45, 35.94], [-8.47, 7.37, 35.94], [-8.46, 3.38, 35.42], [-7.42, 5.45, 35.29], [-9.53, 1.25, 34.63], [-6.55, 3.19, 34.18], [-8.64, 7.04, 33.63], [-7.6, 1.1, 33.41], [-7.6, 5.1, 33.02], [-8.63, 3.03, 32.8], [-9.78, 0.8, 32.22], [-6.31, 3.68, 31.73], [-7.44, 1.41, 31.12], [-8.5, 7.31, 31.15], [-8.47, 3.36, 30.47], [-7.41, 5.43, 30.36], [-9.6, 1.36, 29.77], [-6.51, 3.25, 29.24], [-8.63, 7.06, 28.97], [-7.58, 1.12, 28.74], [-7.56, 5.15, 28.04], [-8.59, 3.08, 27.78], [-9.45, 0.69, 27.35], [-6.25, 3.74, 26.66], [-11.82, 0.66, 38.26], [-10.8, 2.72, 38.23], [-10.77, 6.77, 37.83], [-11.81, 4.69, 37.68], [-12.89, 2.54, 37.12], [-9.53, 5.24, 36.68], [-10.63, 3.05, 35.94], [-11.68, 0.96, 35.94], [-11.67, 4.98, 35.42], [-10.63, 7.06, 35.29], [-12.74, 2.85, 34.63], [-9.76, 4.79, 34.18], [-11.84, 0.62, 33.63], [-10.81, 2.7, 33.41], [-10.81, 6.71, 33.02], [-11.84, 4.64, 32.8], [-12.97, 2.37, 32.18], [-9.52, 5.24, 31.73], [-10.64, 3.04, 31.18], [-11.68, 0.98, 30.95], [-11.64, 4.92, 30.49], [-10.66, 7.03, 30.42], [-12.63, 2.91, 29.61], [-9.74, 4.77, 29.18], [-11.79, 0.59, 28.69], [-10.77, 2.54, 28.03], [-10.77, 6.69, 28.15], [-11.83, 4.52, 27.71], [-12.88, 2.18, 27.07], [-9.05, 6.12, 26.72], [-15.03, 2.27, 38.26], [-14.0, 4.32, 38.23], [-13.98, 0.36, 37.83], [-15.02, 6.3, 37.68], [-0.07, 4.14, 37.12], [-12.74, 6.85, 36.68], [-13.84, 4.65, 35.94], [-14.88, 2.56, 35.94], [-14.87, 6.58, 35.42], [-13.84, 0.65, 35.29], [-15.94, 4.45, 34.63], [-12.97, 6.4, 34.18], [-15.05, 2.23, 33.63], [-14.01, 4.3, 33.41], [-14.01, 0.3, 33.02], [-15.05, 6.24, 32.8], [-0.15, 3.97, 32.21], [-12.73, 6.88, 31.76], [-13.8, 4.61, 31.16], [-14.88, 2.55, 30.96], [-14.88, 6.54, 30.52], [-13.83, 0.65, 30.38], [-15.85, 4.41, 29.79], [-12.97, 6.31, 29.34], [-15.02, 2.19, 28.68], [-13.99, 4.27, 28.23], [-14.0, 0.22, 28.14], [-15.12, 6.18, 28.07], [-0.18, 4.01, 27.35], [-12.81, 6.78, 27.01], [-2.21, 3.87, 38.26], [-1.18, 5.92, 38.23], [-1.16, 1.97, 37.83], [-2.2, 7.9, 37.68], [-3.27, 5.75, 37.12], [-15.94, 0.44, 36.68], [-1.01, 6.26, 35.94], [-2.06, 4.16, 35.94], [-2.05, 0.17, 35.42], [-1.01, 2.25, 35.29], [-3.12, 6.05, 34.63], [-0.14, 8.0, 34.18], [-2.22, 3.83, 33.63], [-1.19, 5.91, 33.41], [-1.19, 1.9, 33.02], [-2.22, 7.84, 32.8], [-3.36, 5.57, 32.19], [-15.92, 0.48, 31.78], [-1.04, 6.24, 31.14], [-2.06, 4.15, 30.98], [-2.11, 0.16, 30.52], [-1.02, 2.21, 30.35], [-3.25, 6.22, 29.72], [-0.18, 8.01, 29.41], [-2.26, 3.73, 28.75], [-1.25, 5.84, 28.77], [-1.23, 1.85, 28.04], [-2.26, 7.77, 27.86], [-3.18, 5.5, 27.26], [-15.99, 0.24, 27.05]], "relaxed_positions_A": [[-10.02, 3.98, 6.54], [-11.5, 4.01, 8.33], [-8.54, 4.01, 8.33], [-8.01, 6.01, 9.65], [-8.01, 2.0, 9.65], [-10.02, 6.03, 11.08], [-10.02, 1.98, 11.07], [-10.02, 4.01, 12.49], [-6.01, 4.01, 12.49], [-8.01, 0.0, 13.9], [-8.01, 4.01, 13.9], [-8.01, 6.01, 15.32], [-8.01, 2.0, 15.32], [-10.02, 6.01, 16.74], [-10.02, 2.0, 16.74], [-10.02, 4.01, 18.15], [-6.01, 4.01, 18.15], [-8.01, 0.0, 19.57], [-8.01, 4.01, 19.57], [-8.01, 6.0, 21.07], [-7.94, 1.99, 20.99], [-6.04, 1.96, 22.59], [-5.96, 5.95, 22.5], [-10.06, 3.79, 23.79], [-6.03, 4.0, 24.08], [-8.1, 7.52, 25.16], [-8.25, 4.34, 25.37], [-7.44, 1.68, 26.29], [-14.02, 7.99, 6.54], [-15.51, 8.01, 8.33], [-12.55, 0.0, 8.33], [-12.02, 2.0, 9.65], [-12.02, 6.01, 9.65], [-14.03, 2.03, 11.08], [-14.02, 5.99, 11.07], [-14.03, 0.0, 12.49], [-10.02, 0.0, 12.49], [-12.02, 4.01, 13.9], [-12.02, 0.0, 13.9], [-12.02, 2.0, 15.32], [-12.02, 6.01, 15.32], [-14.03, 2.0, 16.74], [-14.03, 6.01, 16.74], [-14.03, 0.0, 18.15], [-10.02, 0.0, 18.15], [-12.02, 4.01, 19.57], [-12.02, 0.0, 19.57], [-12.02, 2.01, 20.95], [-11.95, 6.01, 20.94], [-10.05, 5.94, 22.5], [-9.97, 1.91, 22.3], [-13.88, 0.07, 23.69], [-10.12, 0.04, 23.85], [-12.09, 3.6, 25.34], [-12.15, 0.45, 25.51], [-11.19, 5.88, 25.78], [-2.0, 3.98, 6.54], [-3.48, 4.01, 8.33], [-0.53, 4.01, 8.33], [0.0, 6.01, 9.65], [-16.03, 2.0, 9.65], [-2.0, 6.03, 11.08], [-2.0, 1.98, 11.07], [-2.0, 4.01, 12.49], [-14.03, 4.01, 12.49], [0.0, 0.0, 13.9], [0.0, 4.01, 13.9], [0.0, 6.01, 15.32], [0.0, 2.0, 15.32], [-2.0, 6.01, 16.74], [-2.0, 2.0, 16.74], [-2.0, 4.01, 18.15], [-14.03, 4.01, 18.15], [0.0, 0.0, 19.57], [0.0, 4.01, 19.57], [-16.02, 6.02, 20.99], [-0.02, 2.01, 20.97], [-14.03, 2.11, 22.35], [-13.94, 6.09, 22.31], [-2.1, 4.02, 23.72], [-13.95, 4.15, 23.75], [0.01, 0.15, 24.78], [-0.04, 4.15, 24.97], [-15.09, 2.2, 26.19], [-6.01, 7.99, 6.54], [-7.49, 8.01, 8.33], [-4.53, 0.0, 8.33], [-4.01, 2.0, 9.65], [-4.0, 6.01, 9.65], [-6.01, 2.03, 11.08], [-6.01, 5.99, 11.07], [-6.01, 0.0, 12.49], [-2.0, 0.0, 12.49], [-4.01, 4.01, 13.9], [-4.01, 0.0, 13.9], [-4.01, 2.0, 15.32], [-4.01, 6.01, 15.32], [-6.01, 2.0, 16.74], [-6.01, 6.01, 16.74], [-6.01, 0.0, 18.15], [-2.0, 0.0, 18.15], [-4.01, 4.01, 19.57], [-4.01, 0.0, 19.57], [-4.12, 2.02, 20.99], [-4.03, 6.0, 20.96], [-2.04, 6.06, 22.36], [-2.08, 2.04, 22.29], [-5.91, 7.9, 23.96], [-2.17, 0.08, 23.73], [-3.89, 3.8, 25.45], [-3.95, 0.35, 25.53], [-0.88, 6.21, 26.33], [-5.42, 5.45, 38.33], [-4.39, 7.5, 38.3], [-4.37, 3.54, 37.9], [-5.41, 1.46, 37.76], [-6.48, 7.32, 37.19], [-3.13, 2.01, 36.75], [-4.22, 7.83, 36.01], [-5.27, 5.74, 36.01], [-5.26, 1.75, 35.49], [-4.22, 3.82, 35.36], [-6.33, 7.63, 34.7], [-3.35, 1.56, 34.25], [-5.44, 5.41, 33.7], [-4.4, 7.48, 33.48], [-4.4, 3.48, 33.09], [-5.43, 1.4, 32.87], [-6.55, 7.13, 32.25], [-3.08, 2.13, 31.78], [-4.23, 7.86, 31.3], [-5.24, 5.78, 30.91], [-5.25, 1.78, 30.62], [-4.22, 3.84, 30.34], [-6.1, 7.72, 29.75], [-3.48, 1.4, 29.29], [-5.42, 5.44, 28.62], [-4.5, 7.4, 27.99], [-4.41, 3.49, 28.06], [-5.5, 1.42, 27.69], [-6.83, 7.28, 27.35], [-3.16, 2.07, 26.93], [-8.62, 7.05, 38.33], [-7.6, 1.09, 38.3], [-7.57, 5.14, 37.9], [-8.61, 3.06, 37.76], [-9.69, 0.91, 37.19], [-6.33, 3.62, 36.75], [-7.43, 1.42, 36.01], [-8.48, 7.34, 36.01], [-8.47, 3.35, 35.49], [-7.43, 5.43, 35.36], [-9.54, 1.22, 34.7], [-6.56, 3.16, 34.25], [-8.64, 7.01, 33.7], [-7.61, 1.07, 33.48], [-7.61, 5.08, 33.09], [-8.64, 3.01, 32.87], [-9.81, 0.74, 32.26], [-6.28, 3.72, 31.77], [-7.42, 1.43, 31.17], [-8.47, 7.36, 31.12], [-8.47, 3.38, 30.57], [-7.42, 5.44, 30.38], [-9.57, 1.4, 29.8], [-6.53, 3.18, 29.29], [-8.64, 7.04, 28.96], [-7.58, 1.08, 28.72], [-7.57, 5.14, 28.06], [-8.58, 3.07, 27.79], [-9.49, 0.68, 27.39], [-6.27, 3.71, 26.74], [-11.83, 0.64, 38.33], [-10.8, 2.69, 38.3], [-10.78, 6.75, 37.9], [-11.82, 4.67, 37.76], [-12.9, 2.51, 37.19], [-9.54, 5.22, 36.75], [-10.64, 3.03, 36.01], [-11.68, 0.93, 36.01], [-11.67, 4.95, 35.49], [-10.64, 7.03, 35.36], [-12.74, 2.82, 34.7], [-9.77, 4.77, 34.25], [-11.85, 0.6, 33.7], [-10.81, 2.67, 33.48], [-10.81, 6.68, 33.09], [-11.85, 4.61, 32.87], [-13.0, 2.32, 32.22], [-9.5, 5.28, 31.77], [-10.65, 3.04, 31.25], [-11.67, 0.99, 30.92], [-11.64, 4.93, 30.58], [-10.65, 7.03, 30.42], [-12.64, 2.94, 29.65], [-9.75, 4.73, 29.21], [-11.8, 0.59, 28.68], [-10.78, 2.56, 28.07], [-10.79, 6.68, 28.14], [-11.83, 4.53, 27.76], [-12.89, 2.23, 27.11], [-9.07, 6.08, 26.73], [-15.04, 2.24, 38.33], [-14.01, 4.29, 38.3], [-13.98, 0.34, 37.9], [-15.03, 6.27, 37.76], [-0.07, 4.12, 37.19], [-12.74, 6.82, 36.75], [-13.84, 4.63, 36.01], [-14.89, 2.53, 36.01], [-14.88, 6.56, 35.49], [-13.84, 0.62, 35.36], [-15.95, 4.43, 34.7], [-12.97, 6.37, 34.25], [-15.05, 2.2, 33.7], [-14.02, 4.28, 33.48], [-14.02, 0.27, 33.09], [-15.05, 6.21, 32.87], [-0.16, 3.91, 32.25], [-12.71, 6.93, 31.8], [-13.8, 4.62, 31.24], [-14.85, 2.58, 30.92], [-14.87, 6.55, 30.59], [-13.83, 0.63, 30.36], [-15.83, 4.45, 29.83], [-12.97, 6.26, 29.37], [-15.04, 2.17, 28.66], [-14.01, 4.25, 28.2], [-14.0, 0.22, 28.13], [-15.12, 6.19, 28.12], [-0.22, 4.01, 27.37], [-12.86, 6.73, 27.03], [-2.21, 3.84, 38.33], [-1.18, 5.9, 38.3], [-1.16, 1.94, 37.9], [-2.2, 7.87, 37.76], [-3.28, 5.72, 37.19], [-15.95, 0.41, 36.75], [-1.02, 6.23, 36.01], [-2.07, 4.14, 36.01], [-2.06, 0.15, 35.49], [-1.02, 2.22, 35.36], [-3.12, 6.03, 34.7], [-0.15, 7.97, 34.25], [-2.23, 3.8, 33.7], [-1.19, 5.88, 33.48], [-1.19, 1.87, 33.09], [-2.23, 7.82, 32.87], [-3.38, 5.52, 32.23], [-15.89, 0.52, 31.81], [-1.04, 6.24, 31.2], [-2.04, 4.18, 30.97], [-2.1, 0.18, 30.64], [-1.01, 2.21, 30.36], [-3.22, 6.25, 29.75], [-0.24, 7.96, 29.43], [-2.26, 3.71, 28.77], [-1.27, 5.82, 28.75], [-1.23, 1.82, 28.07], [-2.29, 7.75, 27.75], [-3.23, 5.44, 27.3], [-15.97, 0.25, 27.07]], "largest_force_eV_per_A": 0.019}, "notes_on_the_results": {"warnings": ["The slab of AlAs carries a field, by which its levels are put 0.17 eV higher at the interface than in its middle. The values are less sure for that.", "Alone, the slab of AlAs has states deep in its gap, as a face that isn't fully reconstructed does. Its bare levels, the dipole and the work may therefore be far from a real surface's, and so may the line-up where the crystals hardly bond.", "The joined cell has rearranged, moving an atom of As in AlAs by 3.1 Å, and another search could end elsewhere.", "Alone, the slab of AlAs has rearranged, moving an atom of As by 4.7 Å. Its bare levels are that slab's, and the work is measured against it."]}, "run_times": ["structure search with the learned potential PET-MAD and D3 (262 atoms): 738 s on 16 vCPUs (AMD EPYC).", "r²SCAN+rVV10 potentials and edges of a bulk crystal in our DFT code (2 atoms): 4 s on 16 vCPUs (AMD EPYC).", "HSE06 band edges of a bulk crystal in our DFT code (2 atoms): 6 s on 16 vCPUs (AMD EPYC).", "r²SCAN+rVV10 relaxation of a slab in our DFT code, 7 runs (112 to 262 atoms): 114 to 1,679 s each on 16 vCPUs (Intel Xeon).", "r²SCAN+rVV10 single point of a slab in our DFT code, 7 runs (112 to 262 atoms): 198 to 1,769 s each on 16 vCPUs (Intel Xeon)."]}